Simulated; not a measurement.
{"property": "local vibrational modes of a defect", "host": "silicon", "formula": "Si", "defect": "Se on a site of Si paired with an interstitial O", "symbol": "Se_Si–O_i", "charge": "+1", "space_group_of_the_host": "Fd-3m", "series": ["Local modes of an interstitial O paired with another defect, in silicon", "Local modes of Se_Si–O_i in silicon, by charge", "Local modes of Se_Si–O_i(+1) across hosts"], "method": "Every value is calculated by DFT, and not measured, in the plane-wave PAW program VASP 6.6.1, and is in the meta-GGA r²SCAN unless it's under another method's name. The cell has 216 sites, on the lattice of r²SCAN in our DFT code, with one mean-value k-point, a cutoff of 500 eV and the PAW files O_GW_new, Se_GW and Si. Its charge has a uniform background, and its forces no correction for that. Each run began with a rough one in PBEsol, from neutral atoms, whose mismatch in charge can set off a BRMIX warning there. The form and spin that it starts from were the lowest at this charge in HSE06, in a search of many sites, shapes and spins in our DFT code, on an earlier build, in which this charge is stable for some Fermi levels. That leaves out states whose carrier spreads into the host's bands. Such a search misses a lower form in about 4% of cases. r²SCAN relaxed that start, and moved the light atom (O#1) by ±0.02 Å along three axes. The other force constants began as the perfect supercell's in r²SCAN, with guessed springs for new bonds. Those that a local mode needs were then calculated, by further moves along it, until at least 95% of it lay along calculated moves. That analysis is by our own code. To compare methods, r²SCAN, the screened hybrid HSE06 and the GGAs PBEsol and RPBE were each set to relax the defect in a cell of 64 sites with one k-point, and to move it there along the highest of those modes, up to three (only the highest of a degenerate set), allowing for a small change in their shape. All keep that one lattice. Each method's own would change its values. There is no dispersion term, spin–orbit coupling, temperature or zero-point expansion of the lattice.", "lab_check": "For modes of heavier atoms, r²SCAN passed a check against 45 measured lines in semiconductors, with none in an oxide. It found no mode for one. Its harmonic values of the rest were 2.0% off on average and 9% at worst, and its changes between defects in one host were 8% off, with the right sign in 269 of the 270 that were over 3%. HSE06 was about 2% off, and PBEsol and RPBE 3 to 4% too low. Over both H and heavier atoms, 45 isotope shifts were 4.6% off. Most of the measured lines were read in abstracts, reviews and tables, and no mode in a gap of the host's bands was among them.", "known_error": "In four defects in silicon, a 2×2×2 k-mesh changed the local modes in this cell by at most 1.3%. But it changed the two of H beside Pt by 6% and 25%, and H beside Ag didn't converge on it, so a defect with a deep level and a soft bond can be much further off. Harder PAW files at 950 eV changed 115 defects' modes by 0.5% on average and 7% at most. Moving every atom changed three defects' by at most 0.2%. A mode near a band's edge can count as local in one cell and not in another, and one can be missed if it's weakly localised, above all in a gap, or if it lies mostly on a displaced neighbour. Under 1,000 cm⁻¹ HSE06's values, which come from its forces, are now and then rough. ", "definitions": "A local mode here lies outside the perfect crystal's phonon bands (over 1% above their top, or in a gap and 2.5% clear of them), and has at least 30% of its kinetic energy on the light atoms and their neighbours. The defect's other atoms may have modes of their own, which are given apart, and only where they were calculated and lie over 2% above the bands. The point group is that of the atoms within about 3 Å of the defect, to 0.05 Å. Modes that it makes degenerate are given as one, at their mean, since the cell's shape and its k-points can split them, and can lower the point group too. Wavenumbers are harmonic unless they're called anharmonic, and are for each element's commonest isotope. Whether a mode shows in infrared absorption or Raman scattering isn't calculated. A light atom's force constants and own wavenumbers are with every other atom held, along its three principal axes, and aren't lines of a spectrum. Its quartiles are those of the wavenumbers among which its kinetic energy along that axis is shared once all atoms move. Inside the host's bands these are rough, since they rest mostly on the perfect crystal's force constants, and are no sharp lines. A small v is a vacancy.", "structure_in_r²SCAN": {"shape": "One O lies between the sites, with 2 Si at 1.60 to 1.64 Å. One Se lies on a 4-fold site of Si, with 4 Si at 2.42 to 2.60 Å and 1 O at 2.89 Å. Those two atoms are 2.89 Å apart. Of the host's other atoms, these have drawn apart: Si–Si from 2.36 to 3.16 Å.", "point_group": "Cs", "atoms_Å": {"O#1": "0.000 0.000 0.000", "Si#2": "-0.707 1.240 0.729", "Si#3": "1.062 -0.683 -1.040", "Se#4": "-2.015 -0.353 2.041"}, "largest_force_left_eV/Å": 0.008}, "electrons_in_r²SCAN": {"net_spin_μB": 1, "least_gap_within_one_spin_at_the_k_point_eV": 0.46, "energies_of_other_net_spins_above_it_unrelaxed_with_64_sites_and_one_k_point_eV": {"3 μB": 1.45}}, "top_of_the_host's_phonon_bands_in_r²SCAN": "519 cm⁻¹, from the force constants of a perfect cell of 216 sites.", "local_modes": [{"r²SCAN_wavenumber_cm⁻¹": 1113, "degeneracy": 1, "lies": "114% above the host's phonon bands", "motion": "O#1 moves to and fro between Si#2 and Si#3, lengthening one distance as it shortens the other: an asymmetric stretch.", "shares_of_its_kinetic_energy": {"O#1": 0.8, "Si#2": 0.13, "Si#3": 0.07}, "moves_for_a_longest_of_1": {"O#1": "0.55 -0.62 -0.55", "Si#2": "-0.13 0.24 0.13", "Si#3": "-0.15 0.09 0.15"}, "changes_of_bonds_with_those_moves": {"O#1–Si#2": 1.28, "O#1–Si#3": -1.2}, "direction_of_O#1's_move": "3° from a ⟨111⟩ direction", "isotopes_in_r²SCAN": [{"change": "¹⁸O in place of ¹⁶O at O#1", "wavenumber_cm⁻¹": 1063, "shift_cm⁻¹": -50.4}], "by_method_with_64_sites_and_one_k_point_cm⁻¹": {"r²SCAN": 1126, "HSE06": 1144, "PBEsol": 1072, "RPBE": 1071}, "methods'_range_as_%_of_their_mean": 6.7}, {"r²SCAN_wavenumber_cm⁻¹": 637, "degeneracy": 1, "lies": "23% above the host's phonon bands", "motion": "It's mostly a motion of other atoms, with under a tenth of its kinetic energy on O#1.", "shares_of_its_kinetic_energy": {"Si#3": 0.46, "Si#2": 0.43, "O#1": 0.09}, "moves_for_a_longest_of_1": {"O#1": "-0.32 -0.37 0.29", "Si#2": "-0.39 0.78 0.42", "Si#3": "0.65 -0.40 -0.64"}, "changes_of_bonds_with_those_moves": {"O#1–Si#2": 0.98, "O#1–Si#3": 1.24}, "isotopes_in_r²SCAN": [{"change": "¹⁸O in place of ¹⁶O at O#1", "wavenumber_cm⁻¹": 634, "shift_cm⁻¹": -3.0}], "by_method_with_64_sites_and_one_k_point_cm⁻¹": {"r²SCAN": 646, "HSE06": 648, "PBEsol": 624, "RPBE": 621}, "methods'_range_as_%_of_their_mean": 4.3}], "light_atoms_in_r²SCAN": [{"atom": "O#1", "neighbours_Å": {"Si#2": 1.603, "Si#3": 1.636}, "angle_between_them_°": 154, "principal_axes": [{"axis": "-0.56 0.62 0.56", "force_constant_eV/Å²": 58.8, "own_wavenumber_cm⁻¹": 1000, "quartiles_cm⁻¹": [1110, 1110, 1110]}, {"axis": "-0.47 -0.79 0.41", "force_constant_eV/Å²": 4.05, "own_wavenumber_cm⁻¹": 262, "quartiles_cm⁻¹": [100, 190, 240]}, {"axis": "0.69 -0.03 0.72", "force_constant_eV/Å²": 1.45, "own_wavenumber_cm⁻¹": 157, "quartiles_cm⁻¹": [60, 60, 210]}]}], "bonds_by_method_with_64_sites_and_one_k_point_Å": {"mean from O#1 to Si#2 and Si#3": {"r²SCAN": 1.615, "HSE06": 1.611, "PBEsol": 1.632, "RPBE": 1.634}}, "host_crystal": {"primitive_cell_Å": ["0.0000 2.7221 -2.7221", "-2.7221 -2.7221 0.0000", "0.0000 2.7221 2.7221"], "supercell_matrices": {"216 sites": [[-3, -6, -3], [-3, 0, 3], [-3, 0, -3]], "64 sites": [[-2, -4, -2], [-2, 0, 2], [-2, 0, -2]]}}, "run_times": ["r²SCAN relaxation, force constants and local modes, in VASP, in the main cell (217 atoms): 8,556 s on 32 vCPUs (AMD EPYC).", "r²SCAN relaxation and displacements, in VASP, in the small cell (65 atoms): 804 s on 16 vCPUs (AMD EPYC).", "HSE06 relaxation and displacements, in VASP, in the small cell (65 atoms): 1,287 s on 32 vCPUs (Intel Xeon).", "PBEsol relaxation and displacements, in VASP, in the small cell (65 atoms): 626 s on 16 vCPUs (AMD EPYC).", "RPBE relaxation and displacements, in VASP, in the small cell (65 atoms): 865 s on 16 vCPUs (Intel Xeon).", "r²SCAN single point at another spin, in VASP, in the small cell (65 atoms): 84 s on 16 vCPUs (AMD EPYC)."]}